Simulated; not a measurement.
{"series": "The size of Zr on a site of Ge in crystals with a gap, at the charge 0", "what_changes": "the host", "about": "These values are gathered from the members' own records, and the series may have further members that aren't given here. A pair of members is compared in the methods that have both. The methods disagree on it if two put it in opposite orders, each by more than any stated margin, and it's otherwise too close to tell if one is within that margin. Signs are counted likewise. A percentage is null where the mean size is within the margin. Agreement between methods doesn't show that they're right.", "quantities": [{"quantity": "the relaxation volume, in Å³", "methods_and_checks": ["Plane-wave PAW DFT, from supercells' stresses, with each method on its own lattice. Against measurements, and as a share of their mean size, HSE06 missed the volumes of 12 dopants in Si, Ge, GaAs and diamond by 20% on average, the pressure shifts of 16 levels in Si, Ge, GaAs and InP by 19%, and the traceless dipoles of 6 defects in Si and diamond by 26%, with every clear sign right. Most of those levels' shifts are largely the band's own. No other host was checked, and so no oxide or nitride."], "members": [{"member": "germanium", "note": "This volume may depend on the supercell."}, {"member": "rutile GeO2", "HSE06": 10.7, "DD-r²SCAN": 10.9, "r²SCAN": 10.9}]}]}